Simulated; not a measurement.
{"formula": "ScZrIr", "space_group": "Pnma", "property": "Bader charges", "method": {"name": "r²SCAN, with Bader's analysis of the density", "program": "our DFT code", "known_error": "In our tests on over 100 crystals, our DFT code's and VASP's mean charges of an element differed by 0.01 e in the median, and by about 0.3 e at most, in perchlorates, where our DFT code's match a calculation with all the electrons."}, "notes": ["A Bader charge is not an oxidation state: in a salt it's usually smaller, and in an alloy it also counts how the atoms share the space.", "Our own script averages the atoms' charges, and gives any maximum of the density on a bond between two like atoms of a non-metal or metalloid to those atoms.", "Electrons between the atoms, as in an electride, count as an atom's unless the density has a maximum there.", "The values leave out spin–orbit coupling."], "structure": {"cell": {"a": 6.681, "b": 4.521, "c": 8.082}, "sites": [["Sc", "4c", 0.0096, 0.25, 0.1753], ["Zr", "4c", 0.149, 0.25, 0.5821], ["Ir", "4c", 0.2526, 0.25, 0.9142]], "relaxed_in": "r²SCAN", "starting_structure": "a guess, made by putting other elements into another crystal's structure, and relaxing or resizing it with learned potentials"}, "values": {"mean_charges_e": {"Sc": 1.52, "Zr": 1.39, "Ir": -2.92}, "mean_basin_volumes_Å3": {"Sc": 12.0, "Zr": 15.4, "Ir": 33.6}}, "ground_state": {"method": "r²SCAN", "program": "our DFT code", "energy_above_hull_meV_per_atom": 0, "magnetic_order": "none"}, "run_times": {"this_property": ["Our DFT code, r²SCAN single point with Bader charges (12 atoms, 360 k-points): 46 s on 4 vCPUs (AMD EPYC)."]}}